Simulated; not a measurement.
{"formula": "Pd4PtSn10", "space_group": "R-3m", "property": "plasma frequency and Fermi velocity", "method": {"name": "r²SCAN", "program": "The DFT code and BoltzTraP2 26.3.1", "known_error": "In our tests on 28 metals, its plasma frequencies missed the measured ones by 13% in the median and were mostly too high, most of all in the magnets Fe and FeSn, at 1.7 and 2.6 times the measured."}, "notes": ["BoltzTraP2 interpolated the bands from 1169 irreducible k-points. The sums over the Fermi surface are at 300 K, without spin–orbit coupling. The plasma frequency is Drude's, unscreened. All electrons are taken to have one mean free path λ, which isn't calculated. Correlations that make electrons heavier are left out."], "values": {"plasma_frequency_eV": 5.62, "rms_fermi_velocity_1e5_m_per_s": 9.11, "resistivity_times_mean_free_path_1e-16_ohm_m2": 14.9, "lowest_plasma_frequency_eV": 5.04, "highest_plasma_frequency_eV": 5.88, "resistivity_times_mean_free_path_along_best_axis_1e-16_ohm_m2": 13.5, "resistivity_times_mean_free_path_along_worst_axis_1e-16_ohm_m2": 18.8}, "structure": {"cell": {"a": 4.574, "c": 56.31}, "sites": [["Pd", "6c", 0, 0, 0.1999], ["Pd", "6c", 0, 0, 0.3996], ["Pt", "3a", 0, 0, 0], ["Sn", "6c", 0, 0, 0.0501], ["Sn", "6c", 0, 0, 0.1501], ["Sn", "6c", 0, 0, 0.2498], ["Sn", "6c", 0, 0, 0.3502], ["Sn", "6c", 0, 0, 0.4498]], "relaxed_in": "r²SCAN", "starting_structure": "a guess, made by putting other elements into another crystal's structure, and relaxing or resizing it with learned potentials"}, "ground_state": {"method": "r²SCAN", "program": "dft", "energy_above_hull_meV_per_atom": 0, "magnetic_order": "none"}, "notes_on_the_results": {"notes": ["The plasma frequency is 5.88 eV in the ab plane and 5.04 along c, with a root mean square of 5.62. On their own k-mesh, these sums have 0.33 states per eV and atom at the Fermi level.", "The resistivity times λ is 13.5 × 10⁻¹⁶ Ω m² in the ab plane and 18.8 along c, with a harmonic mean of 14.9."]}, "run_times": {"this_property": ["r²SCAN single point with band energies, 10 runs (15 atoms, 169 k-points): from 10 s (bands at 28 k-points) to 98 s (bands at 585 k-points) on 16 vCPUs, summing to 8.3 min.", "BoltzTraP2, band interpolation and Boltzmann transport, 5 runs (15 atoms, 14 bands): from 8 s (28 irreducible k-points) to 16 s (1,169 irreducible k-points) on 4 vCPUs (AMD EPYC), summing to 62 s.", "Together these used 2.3 vCPU-hours."]}}